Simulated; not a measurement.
{"formula": "SrPd(SeO3)2", "space_group": "C2/c", "property": "effective masses", "method": {"name": "r²SCAN without spin–orbit coupling or phonons, as the bare bands' conductivity masses, averaged over each edge's carriers at 300 K", "program": "The DFT code and BoltzTraP2 26.3.1"}, "notes": ["A carrier's mass is the harmonic mean over directions.", "The distance to the next band is the least at one k-point, among the states within 0.1 eV of the edge.", "Values are capped at 50 mₑ. A heavier mass is only rough, and the interpolation's noise can make it far too light.", "Coordinates of k are in the reciprocal axes of the conventional cell.", "The remaining notes are on the crystal's structure and ground state.", "In our tests on compounds of Rh, Ir, Pd, Pt or Au with oxygen or a halogen, the gap in r²SCAN was typically 30 to 50% narrower than HSE06's, which may itself be too wide."], "caution": "Some of these results are doubtful; see the notes after them.", "values": {"electron_mass_mₑ": 4.2, "electron_masses_by_direction_mₑ": {"along b": 1.4, "at 2° from the normal to the bc plane": "over 50", "at 2° from c": "over 50"}, "electron_density_of_states_mass_mₑ": 15, "effective_density_of_conduction_states_at_300_K_per_cm3": 1.5e+21, "conduction_bottom_at": "zone-boundary point k = (0.5, 0.5, −0.5)", "distance_to_the_next_conduction_band_eV": 0.0, "hole_mass_mₑ": 2.0, "hole_masses_by_direction_mₑ": {"at 26° from [10−1]": 1.3, "across that direction": 2.8}, "hole_density_of_states_mass_mₑ": 2.0, "effective_density_of_valence_states_at_300_K_per_cm3": 7.3e+19, "valence_top_at": "Γ", "distance_to_the_next_valence_band_eV": 0.0}, "structure": {"cell": {"a": 8.161, "b": 5.187, "c": 15.038, "beta": 91.53}, "sites": [["Sr", "4e", 0, 0.0587, 0.25], ["Pd", "4a", 0, 0, 0], ["Se", "8f", 0.1423, 0.4924, 0.0946], ["O", "8f", 0.0484, 0.2122, 0.6099], ["O", "8f", 0.0325, 0.2977, 0.4147], ["O", "8f", 0.2005, 0.4278, 0.1993]], "relaxed_in": "r²SCAN", "starting_structure": "a guess, made by putting other elements into another crystal's structure, and relaxing or resizing it with learned potentials"}, "ground_state": {"method": "r²SCAN", "program": "dft", "energy_above_hull_meV_per_atom": 0, "magnetic_order": "none"}, "notes_on_the_results": {"notes": ["Electrons, whose edge lies at the zone-boundary point k = (0.5, 0.5, −0.5): 1.40 mₑ along b, 230 at 2° from the normal to the bc plane and 1700 at 2° from c, with a harmonic mean of 4.18. Their density-of-states mass, with all bands and valleys, is 15.0 mₑ. At the edge's own wavevector, the next band lies 0.01 eV higher. Among the states within 0.1 eV of the edge, that vertical distance falls to zero.", "The gap of these bands, 1.89 eV, is well under HSE06's with spin–orbit coupling, 3.32, so their edges may be other states than the real ones, or have other shapes."], "on_the_method": {"known_error": "We have no test on bands as narrow as its electrons', whose masses depend strongly on the functional, and whose real carriers often hop as small polarons."}}, "run_times": {"this_property": ["r²SCAN single point with band energies, 5 runs (20 atoms, 30 k-points): from 9 s (bands at 57 k-points) to 27 s (bands at 272 k-points) on 16 vCPUs (AMD EPYC), summing to 95 s.", "r²SCAN single point with band energies (20 atoms, 30 k-points, bands at 1 k-point): 14 s on 4 vCPUs (AMD EPYC).", "BoltzTraP2, band interpolation and Boltzmann transport (20 atoms, 4 bands, 346 irreducible k-points): 4 s on 4 vCPUs (Intel Xeon).", "Together these used 27 vCPU-minutes."]}}